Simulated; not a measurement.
{"material": "P3₁21 BaZnO₂(10-10) on P6₃/mmc InGaO₃(0001)", "family": "junctions of semiconductors and insulators", "design": {"substrate": "InGaO3", "film": "BaZnO2", "fit": 1}, "method": "One abrupt interface between two stoichiometric slabs in vacuum, at 0 K, with the film strained to the substrate. Indices are on the axes of each space group's standard setting. Each crystal was relaxed beforehand in r²SCAN+rVV10 in VASP. The learned potential PET-MAD ranked its faces and endings, and with D3 chose the arrangement, and but for magnetic metals and some other magnets set the film's thinning and inner displacements and each slab's far face, which DFT holds as they are. r²SCAN+rVV10 in our DFT code (PAW, 480 eV, dipole correction) relaxed up to 6 Å on each side of the interface, and the same atoms of each slab alone, for up to three pairs of endings. The values are those of the pair with the highest work of separation less the cost of its two cuts, which is the potential's less what the bare slabs gain in DFT. Band edges are those of the unstrained bulk crystals in HSE06, plus any spin–orbit shift from r²SCAN in VASP, lined up by the atoms' potentials in each slab's middle, and followed to the interface along any field there.", "check_against_measurements": {"summary": "The valence offsets were compared with published measurements on 103 pairs, whatever face was measured, and the conduction offsets on 40, many of them derived from measured gaps. They were 0.91 and 0.93 eV off (root mean square). Half of the valence offsets were within 0.38 eV, but 19 missed by over 1 eV, and the worst by 3.9 eV. Sorted afterwards, those with a face that is said to be made neutral by a partly filled plane, or with a warning of a field, did no better than predicting no change, and those with a gap of over 6 eV were about 1.2 eV off. The work and the dipole are unchecked. About a fifth of the library was added after this comparison: most of its magnets, ordered alloys and semimetals, every crystal of over 24 atoms, and those with Pr, Nd or a noble gas.", "properties": {"valence offset": {"bar": "missed, with a mean error in a change of 0.92 eV, against a bar of 0.35 and 1.76 for predicting no change", "least_change_taken_as_resolved": "0.95 eV"}, "conduction offset": {"bar": "missed, with a mean error in a change of 0.70 eV, against a bar of 0.35 and 1.42 for predicting no change", "least_change_taken_as_resolved": "0.95 eV"}}}, "warnings": ["Nothing tests how far the two crystals would react in time, or whether this interface could be grown. Other faces, endings or oxygen contents can give very different values."], "caution": "Some of these results are doubtful; see the notes after them.", "substrate": {"formula": "InGaO3", "space_group": "P6_3/mmc", "lattice_lengths_A": [3.322, 3.322, 12.027], "face": "(0001)", "cells_in_the_ending": 2, "outer_planes_before_relaxing": "GaO, O₂ at 2.0 Å", "on_the_relaxed_bare_face": "each element's outermost atom lies at a depth of 0.0 Å for O, 0.7 Å for Ga and 3.5 Å for In", "hse06_gap_eV": 3.3, "r2scan_rvv10_gap_without_spin_orbit_coupling_eV": 2.19, "spin_orbit_coupling_included": true, "bare_ionisation_energy_eV": 8.01, "bare_electron_affinity_eV": 4.71}, "film": {"formula": "BaZnO2", "space_group": "P3_121", "lattice_lengths_A": [5.863, 5.863, 6.701], "face": "(10-10)", "cells_in_the_ending": 1, "outer_planes_before_relaxing": "O, BaZn at 0.6 Å, O at 1.3 Å, BaO at 2.3 Å", "on_the_relaxed_bare_face": "each element's outermost atom lies at a depth of 0.0 Å for O, 0.3 Å for Ba and 0.6 Å for Zn", "note": "The lattice lengths are the unstrained crystal's, and the bare levels the strained film's.", "hse06_gap_eV": 3.98, "r2scan_rvv10_gap_without_spin_orbit_coupling_eV": 2.82, "spin_orbit_coupling_included": true, "bare_ionisation_energy_eV": 5.34, "bare_electron_affinity_eV": 1.36}, "fit": "1 cell of BaZnO₂(10-10) on 4 of InGaO₃(0001), with [1-210] along [01-10], in 38.2 Å² and 108 atoms; the film is strained by −0.9% and −1.9% in the plane and +1.8% along its normal", "values": {"valence_offset_eV": 0.66, "conduction_offset_eV": 1.34, "work_of_separation_J_per_m2": 2.3, "shortest_distance_across_A": 1.78, "interface_dipole_eV": -2.01, "alignment": "staggered (type II), with the lower conduction edge in InGaO₃ and the higher valence edge in BaZnO₂"}, "standard_errors": {}, "definitions": {"valence_offset_eV": "The film's valence edge less the substrate's.", "conduction_offset_eV": "The film's conduction edge less the substrate's.", "work_of_separation_J_per_m2": "The energy to part the interface into two relaxed slabs, with the film still strained.", "shortest_distance_across_A": "The shortest distance between an atom of the substrate and one of the film.", "interface_dipole_eV": "How far joining raises the film's levels against the substrate's, from where a common vacuum level puts them."}, "search": ["the learned potential PET-MAD, with D3's dispersion, relaxed 48 placings of 3 pairs of endings, and has a work of separation of 2.33 J/m² for this one", "InGaO₃(0001) is made neutral by a partly filled outer plane, and ends, before relaxing and in 2 cells of its face, in GaO, O₂ at 2.0 Å", "BaZnO₂ ends, before relaxing and in one cell of its face, in O, BaZn at 0.6 Å, O at 1.3 Å, BaO at 2.3 Å", "BaZnO₂ is chiral, and the search may have laid it in either hand"], "other_endings": ["in the same DFT with BaZnO₂ ending in ZnO, ZnO at 0.8 Å, BaO at 1.3 Å, O at 2.3 Å, which ranks 0.71 J/m² behind: valence offset +2.09 eV, conduction offset +2.77 eV, dipole +0.38 eV and work of separation 1.54 J/m², with a bare ionisation energy of 6.30 eV for BaZnO₂ and O–Ga nearest across (its joined cell's furthest atom, of Ga, moved 1.48 Å; less sure, for a rearranged joined cell)", "in the same DFT with BaZnO₂ ending in BaO, O at 1.1 Å, BaZn at 1.8 Å, O at 2.4 Å, which ranks 1.07 J/m² behind: valence offset +2.08 eV, conduction offset +2.76 eV, dipole −1.84 eV and work of separation 1.18 J/m², with a bare ionisation energy of 4.10 eV for BaZnO₂ and O–Ga nearest across (its joined cell's furthest atom, of Ga, moved 1.51 Å; less sure, for a rearranged joined cell)"], "bonding": "shortest distance across 1.78 Å (O–Ga, the film's atom first); contacts within 1.17 times their covalent radii and 0.7 Å of both atoms' shortest: O–Ga 5.2 per nm² at 1.78–1.89 Å, Zn–O 2.6 per nm² at 2.00 Å, Ba–O 5.2 per nm² at 2.53–2.83 Å", "structure": {"cell_A": [[-4.982, -2.877, 0.0], [3.322, -5.753, 0.0], [0.0, 0.0, 51.84]], "symbols": "Ga O O O In In O O Ga O Ga O O O In In O O Ga O Ga O O O In In O O O Ga Ga O O O In In O O Ga O Ga O O O In In O O Ga O Ga O O O In In O O O Ga O Ba Zn O O Zn Ba O O Ba Zn O O Ba Zn O O Zn Ba O O Ba Zn O O Ba Zn O O Zn Ba O O Ba Zn O O Ba Zn O O Zn Ba O O Ba Zn O", "substrate_atoms": 60, "positions_from_the_learned_potential_A": [[-1.29, -4.58, 7.28], [-2.06, -3.11, 6.58], [-0.04, -1.94, 9.15], [-1.62, -4.77, 9.06], [1.62, -2.9, 10.1], [-1.63, -2.86, 10.26], [1.65, -6.72, 11.27], [-3.31, -3.83, 11.19], [-1.66, -0.96, 13.18], [1.66, -2.88, 13.18], [-3.32, -3.84, 13.18], [-1.66, -2.88, 13.18], [-1.66, -0.96, 15.14], [-3.32, -3.84, 15.14], [1.66, -2.88, 16.19], [-1.66, -2.88, 16.19], [-0.0, -1.92, 17.24], [-1.66, -4.79, 17.24], [-0.0, -1.92, 19.2], [1.66, -2.88, 19.2], [-1.66, -4.79, 19.2], [-1.66, -2.88, 19.2], [-0.01, -1.89, 21.12], [-1.67, -4.82, 21.17], [1.63, -2.91, 22.1], [-1.61, -2.85, 22.22], [1.69, -6.69, 23.31], [-3.35, -3.88, 23.16], [1.57, -2.98, 25.61], [-3.37, -4.02, 24.95], [-2.95, -1.71, 7.28], [-0.4, -5.99, 6.58], [1.62, -4.82, 9.15], [0.04, -7.65, 9.06], [3.28, -5.78, 10.1], [0.03, -5.73, 10.26], [-0.01, -3.84, 11.27], [-1.65, -6.7, 11.19], [-0.0, -3.84, 13.18], [0.0, 0.0, 13.18], [-1.66, -6.71, 13.18], [-0.0, -5.75, 13.18], [-0.0, -3.84, 15.14], [-1.66, -6.71, 15.14], [0.0, 0.0, 16.19], [-0.0, -5.75, 16.19], [1.66, -4.79, 17.24], [-0.0, -7.67, 17.24], [1.66, -4.79, 19.2], [0.0, 0.0, 19.2], [-0.0, -7.67, 19.2], [-0.0, -5.75, 19.2], [1.7, -4.8, 21.14], [-0.02, -7.66, 21.2], [3.29, -5.75, 22.17], [0.03, -5.73, 22.25], [0.03, -3.82, 23.21], [-1.64, -6.64, 23.4], [-4.51, -2.7, 25.62], [-1.73, -6.68, 25.25], [0.62, -4.33, 45.2], [-1.77, -6.39, 45.26], [-3.42, -3.28, 44.3], [-0.21, -0.37, 44.69], [0.4, -7.28, 43.76], [1.33, -5.6, 43.97], [-0.39, -2.84, 43.55], [-2.43, -4.61, 43.44], [1.69, -4.5, 42.31], [-0.87, -8.02, 41.59], [-2.83, -5.5, 41.74], [0.41, -1.95, 41.04], [-1.74, -5.75, 40.15], [0.69, -4.68, 39.92], [-0.8, -1.7, 39.56], [-2.7, -1.79, 39.55], [2.86, -5.68, 38.69], [-1.08, -6.96, 38.68], [-2.91, -4.19, 38.33], [-0.07, -2.88, 38.1], [-0.76, -5.84, 37.17], [1.73, -6.62, 36.54], [-0.32, -3.97, 36.54], [-2.16, -3.43, 35.91], [0.75, -4.31, 34.98], [-1.8, -6.12, 34.76], [-3.29, -3.14, 34.4], [-0.21, -0.35, 34.38], [0.37, -7.12, 33.53], [1.41, -5.53, 33.51], [-0.42, -2.75, 33.16], [-2.56, -4.32, 32.93], [1.73, -4.4, 32.01], [-0.77, -8.06, 31.37], [-2.81, -5.41, 31.37], [0.33, -1.96, 30.78], [-1.76, -5.78, 29.8], [0.68, -4.72, 29.65], [-0.84, -1.72, 29.26], [-2.75, -1.79, 29.17], [2.78, -5.69, 28.46], [-1.12, -7.02, 28.31], [-2.94, -4.24, 28.06], [-0.15, -3.01, 27.94], [-0.72, -5.87, 26.64], [-1.67, -1.06, 26.15], [-0.09, -3.9, 26.2], [-1.85, -3.46, 25.68]], "relaxed_positions_A": [[-1.29, -4.58, 7.28], [-2.06, -3.11, 6.58], [-0.04, -1.94, 9.15], [-1.62, -4.77, 9.06], [1.62, -2.9, 10.1], [-1.63, -2.86, 10.26], [1.65, -6.72, 11.27], [-3.31, -3.83, 11.19], [-1.66, -0.96, 13.18], [1.66, -2.88, 13.18], [-3.32, -3.84, 13.18], [-1.66, -2.88, 13.18], [-1.66, -0.96, 15.14], [-3.32, -3.84, 15.14], [1.66, -2.88, 16.19], [-1.66, -2.88, 16.19], [0.0, -1.92, 17.24], [-1.66, -4.79, 17.24], [0.0, -1.92, 19.2], [1.66, -2.88, 19.2], [-1.66, -4.79, 19.2], [-1.66, -2.88, 19.2], [-0.01, -1.9, 21.12], [-1.67, -4.82, 21.16], [1.63, -2.91, 22.12], [-1.61, -2.86, 22.23], [1.68, -6.7, 23.31], [-3.35, -3.88, 23.16], [1.57, -2.97, 25.6], [-3.37, -4.01, 24.95], [-2.95, -1.71, 7.28], [-0.4, -5.99, 6.58], [1.62, -4.82, 9.15], [0.04, -7.65, 9.06], [3.28, -5.78, 10.1], [0.03, -5.73, 10.26], [-0.01, -3.84, 11.27], [-1.65, -6.7, 11.19], [0.0, -3.84, 13.18], [0.0, 0.0, 13.18], [-1.66, -6.71, 13.18], [0.0, -5.75, 13.18], [0.0, -3.84, 15.14], [-1.66, -6.71, 15.14], [0.0, 0.0, 16.19], [0.0, -5.75, 16.19], [1.66, -4.79, 17.24], [0.0, -7.67, 17.24], [1.66, -4.79, 19.2], [0.0, 0.0, 19.2], [0.0, -7.67, 19.2], [0.0, -5.75, 19.2], [1.7, -4.81, 21.13], [-0.02, -7.66, 21.19], [3.29, -5.75, 22.18], [0.03, -5.74, 22.24], [0.03, -3.84, 23.21], [-1.64, -6.65, 23.39], [-4.52, -2.69, 25.61], [-1.73, -6.68, 25.25], [0.63, -4.3, 45.2], [-1.76, -6.36, 45.26], [-3.42, -3.26, 44.3], [-0.2, -0.34, 44.69], [0.41, -7.25, 43.76], [1.34, -5.58, 43.97], [-0.39, -2.82, 43.55], [-2.42, -4.59, 43.44], [1.69, -4.47, 42.31], [-0.87, -8.0, 41.59], [-2.83, -5.47, 41.74], [0.42, -1.93, 41.03], [-1.73, -5.73, 40.15], [0.69, -4.65, 39.92], [-0.79, -1.67, 39.56], [-2.69, -1.77, 39.55], [2.87, -5.65, 38.69], [-1.07, -6.94, 38.68], [-2.91, -4.16, 38.33], [-0.06, -2.86, 38.09], [-0.75, -5.81, 37.17], [1.73, -6.6, 36.54], [-0.31, -3.95, 36.54], [-2.15, -3.4, 35.91], [0.76, -4.29, 34.98], [-1.8, -6.09, 34.75], [-3.28, -3.11, 34.4], [-0.2, -0.33, 34.38], [0.37, -7.09, 33.52], [1.42, -5.5, 33.51], [-0.41, -2.73, 33.16], [-2.55, -4.3, 32.93], [1.74, -4.37, 32.0], [-0.76, -8.04, 31.37], [-2.8, -5.39, 31.37], [0.34, -1.92, 30.77], [-1.75, -5.76, 29.79], [0.68, -4.7, 29.65], [-0.84, -1.7, 29.26], [-2.76, -1.78, 29.17], [2.76, -5.67, 28.43], [-1.12, -7.0, 28.31], [-2.94, -4.21, 28.07], [-0.14, -2.98, 27.94], [-0.74, -5.86, 26.63], [-1.69, -1.04, 26.14], [-0.09, -3.89, 26.2], [-1.85, -3.45, 25.68]], "largest_force_eV_per_A": 0.073}, "notes_on_the_results": {"warnings": ["InGaO₃'s bare levels, and so the dipole, are those of its partly filled plane, and may be far from a real surface's. So may the line-up, where the crystals hardly bond."]}, "run_times": ["structure search with the learned potential PET-MAD and D3 (108 atoms): 231 s on 16 vCPUs (AMD EPYC).", "r²SCAN+rVV10 potentials and edges of a bulk crystal in our DFT code, 2 runs (10 to 12 atoms): 6 to 10 s each on 16 vCPUs (AMD EPYC, Intel Xeon).", "HSE06 band edges of a bulk crystal in our DFT code, 2 runs (10 to 12 atoms): 8 to 13 s each on 16 vCPUs (AMD EPYC).", "r²SCAN+rVV10 relaxation of a slab in our DFT code, 7 runs (48 to 108 atoms): 38 to 572 s each on 16 vCPUs (AMD EPYC, Intel Xeon).", "r²SCAN+rVV10 single point of a slab in our DFT code, 7 runs (48 to 108 atoms): 20 to 132 s each on 16 vCPUs (AMD EPYC, Intel Xeon)."]}